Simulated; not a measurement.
{"series": "added HX (3.1 per nm², or 4/9 for each (1×1) cell of the unreconstructed face), on bare α-MoO₃(010)", "what_changes": "the halogen X", "about": "These values are gathered from the members' own records, and the series may have further members that aren't given here. A pair of members is compared in the methods that have both. The methods disagree on it if two put it in opposite orders, each by more than any stated margin, and it's otherwise too close to tell if one is within that margin. Signs are counted likewise. A percentage is null where the mean size is within the margin. Agreement between methods doesn't show that they're right.", "quantities": [{"quantity": "the mean energy of HX(g) → HX(surface, split or whole), in eV", "methods_and_checks": ["r²SCAN+rVV10, on the lowest structures that a search on learned potentials and DFT's relaxations found. A mean or a change counts from the starting surface. RPBE, rev-vdW-DF2 and HSE06 are single points on the r²SCAN+rVV10 structures and lattice, and of those only rev-vdW-DF2 has dispersion. The cell keeps the untreated lattice, so a modified layer can be strained. Energies have no zero-point, thermal or spin–orbit terms, and none is a barrier. These values haven't been checked against measurements."], "members": [{"member": "F", "note": "The added atoms lie on the surface, and break none of its back bonds. Still whole: 4 of the 4 HF.", "r²SCAN+rVV10": -0.44, "RPBE": -0.13, "rev-vdW-DF2": -0.37, "HSE06": -0.28}, {"member": "Cl", "note": "Back bonds broken in the cell: 4. Added atoms that lie beneath a neighbour, other than H on N, O or a halogen: 1. Atoms other than H, N, O, S and halogens that lie over 1.2 Å from the starting places that they best match: 1 Mo (up to 5.8 Å; 1 lifted by over 1.5 Å, and at most 4.0). Still whole: 0 of the 4 HCl. Formed, and still on the surface: 1 H₂O (1 bonded to an atom of the surface).", "r²SCAN+rVV10": -0.35, "RPBE": 0.02, "rev-vdW-DF2": -0.29, "HSE06": -0.18}, {"member": "Br", "note": "Back bonds broken in the cell: 5. Added atoms that lie beneath a neighbour, other than H on N, O or a halogen: 2. Atoms other than H, N, O, S and halogens that lie over 1.2 Å from the starting places that they best match: 1 Mo (up to 5.1 Å; 1 lifted by over 1.5 Å, and at most 4.0). Still whole: 0 of the 4 HBr. Formed, and still on the surface: 1 H₂O (1 bonded to an atom of the surface).", "r²SCAN+rVV10": -0.43, "RPBE": -0.06, "rev-vdW-DF2": -0.36, "HSE06": -0.24}], "agreement": {"margin": 0.03, "all methods": {"on_each_member's_sign": {"agree": 2, "disagree": 0, "too_close_to_tell": 1}, "on_each_pair's_order": {"agree": 2, "disagree": 0, "too_close_to_tell": 1}}, "RPBE against r²SCAN+rVV10": {"on_each_member's_sign": {"agree": 2, "disagree": 0, "too_close_to_tell": 1}, "on_each_pair's_order": {"agree": 2, "disagree": 0, "too_close_to_tell": 1}, "mean_difference": 0.35, "mean_absolute_difference_as_percent_of_the_mean_size": 86.1, "mean_absolute_difference_in_changes_between_members_as_percent_of_their_mean_size": 66.7}, "rev-vdW-DF2 against r²SCAN+rVV10": {"on_each_member's_sign": {"agree": 3, "disagree": 0}, "on_each_pair's_order": {"agree": 2, "disagree": 0, "too_close_to_tell": 1}, "mean_difference": 0.0667, "mean_absolute_difference_as_percent_of_the_mean_size": 16.4, "mean_absolute_difference_in_changes_between_members_as_percent_of_their_mean_size": 11.1}, "HSE06 against r²SCAN+rVV10": {"on_each_member's_sign": {"agree": 3, "disagree": 0}, "on_each_pair's_order": {"agree": 2, "disagree": 0, "too_close_to_tell": 1}, "mean_difference": 0.173, "mean_absolute_difference_as_percent_of_the_mean_size": 42.6, "mean_absolute_difference_in_changes_between_members_as_percent_of_their_mean_size": 33.3}}}, {"quantity": "the rise of the vacuum level over the slab's inside, in eV", "methods_and_checks": [{"for": ["F"], "about": "r²SCAN+rVV10, on the lowest structures that a search on learned potentials and DFT's relaxations found. A mean or a change counts from the starting surface. RPBE, rev-vdW-DF2 and HSE06 are single points on the r²SCAN+rVV10 structures and lattice, and of those only rev-vdW-DF2 has dispersion. The cell keeps the untreated lattice, so a modified layer can be strained. Energies have no zero-point, thermal or spin–orbit terms, and none is a barrier. These values haven't been checked against measurements."}, {"for": ["Cl", "Br"], "about": "r²SCAN+rVV10, on the lowest structures that a search on learned potentials and DFT's relaxations found. A mean or a change counts from the starting surface. RPBE, rev-vdW-DF2 and HSE06 are single points on the r²SCAN+rVV10 structures and lattice, and of those only rev-vdW-DF2 has dispersion. The cell keeps the untreated lattice, so a modified layer can be strained. Energies have no zero-point, thermal or spin–orbit terms, and none is a barrier. These values haven't been checked against measurements. A rebuilt layer's shift of levels depends on the structure that its search ended in, which all the methods share. In 76 such layers a second search moved it by a mean 22% (0.24 eV) in r²SCAN+rVV10, and by up to 2 eV, with a change of sign. It moved 78 plain overlayers' shifts by a mean 4%, and seven of those by 0.05 to 0.5 eV."}], "members": [{"member": "F", "r²SCAN+rVV10": 0.04, "RPBE": 0.04, "rev-vdW-DF2": 0.04, "HSE06": 0.05}, {"member": "Cl", "r²SCAN+rVV10": -1.1, "RPBE": -1.08, "rev-vdW-DF2": -1.08, "HSE06": -1.1}, {"member": "Br", "r²SCAN+rVV10": -0.39, "RPBE": -0.36, "rev-vdW-DF2": -0.42, "HSE06": -0.35}], "agreement": {"margin": 0.03, "all methods": {"on_each_member's_sign": {"agree": 3, "disagree": 0}, "on_each_pair's_order": {"agree": 3, "disagree": 0}}, "RPBE against r²SCAN+rVV10": {"on_each_member's_sign": {"agree": 3, "disagree": 0}, "on_each_pair's_order": {"agree": 3, "disagree": 0}, "mean_difference": 0.0167, "mean_absolute_difference_as_percent_of_the_mean_size": 3.3, "mean_absolute_difference_in_changes_between_members_as_percent_of_their_mean_size": 2.6}, "rev-vdW-DF2 against r²SCAN+rVV10": {"on_each_member's_sign": {"agree": 3, "disagree": 0}, "on_each_pair's_order": {"agree": 3, "disagree": 0}, "mean_difference": -0.00333, "mean_absolute_difference_as_percent_of_the_mean_size": 3.3, "mean_absolute_difference_in_changes_between_members_as_percent_of_their_mean_size": 4.4}, "HSE06 against r²SCAN+rVV10": {"on_each_member's_sign": {"agree": 3, "disagree": 0}, "on_each_pair's_order": {"agree": 3, "disagree": 0}, "mean_difference": 0.0167, "mean_absolute_difference_as_percent_of_the_mean_size": 3.3, "mean_absolute_difference_in_changes_between_members_as_percent_of_their_mean_size": 3.5}}}, {"quantity": "the energy to take off H₂O(g), in eV", "methods_and_checks": ["r²SCAN+rVV10. Each value is one local removal from the lowest structure that a search found, with ligands from within 5 Å. What stays behind was only relaxed, so a value is an upper bound, and can jump by several eV between members with the atom that was within reach and how well its hole heals. All the methods share those structures, so their agreement doesn't make such a jump a trend in etching. None has been checked against a measurement. RPBE, rev-vdW-DF2 and HSE06 are single points on the r²SCAN+rVV10 structures and lattice, and of those only rev-vdW-DF2 has dispersion. The cell keeps the untreated lattice, so a modified layer can be strained. Energies have no zero-point, thermal or spin–orbit terms, and none is a barrier."], "members": [{"member": "F", "note": "Bonds cut: 2 Mo–O and 2 F–H. It had none of its 2 ligands, and took 2 from other atoms.", "r²SCAN+rVV10": 1.02, "RPBE": 0.69, "rev-vdW-DF2": 1.09, "HSE06": 1.06}, {"member": "Cl", "note": "Bonds cut: 1 Mo–O and 2 O–H. It had none of its 2 ligands, and took 2 from other atoms.", "r²SCAN+rVV10": 1.18, "RPBE": 0.42, "rev-vdW-DF2": 1.04, "HSE06": 0.87}, {"member": "Br", "note": "Bonds cut: 1 Mo–O. It had 2 of its 2 ligands already.", "r²SCAN+rVV10": 1.49, "RPBE": 0.47, "rev-vdW-DF2": 1.32, "HSE06": 0.99}], "agreement": {"margin": 0.03, "all methods": {"on_each_member's_sign": {"agree": 3, "disagree": 0}, "on_each_pair's_order": {"agree": 1, "disagree": 2}}, "RPBE against r²SCAN+rVV10": {"on_each_member's_sign": {"agree": 3, "disagree": 0}, "on_each_pair's_order": {"agree": 1, "disagree": 2}, "mean_difference": -0.703, "mean_absolute_difference_as_percent_of_the_mean_size": 57.2, "mean_absolute_difference_in_changes_between_members_as_percent_of_their_mean_size": 146.8}, "rev-vdW-DF2 against r²SCAN+rVV10": {"on_each_member's_sign": {"agree": 3, "disagree": 0}, "on_each_pair's_order": {"agree": 2, "disagree": 1}, "mean_difference": -0.08, "mean_absolute_difference_as_percent_of_the_mean_size": 10.3, "mean_absolute_difference_in_changes_between_members_as_percent_of_their_mean_size": 51.1}, "HSE06 against r²SCAN+rVV10": {"on_each_member's_sign": {"agree": 3, "disagree": 0}, "on_each_pair's_order": {"agree": 1, "disagree": 2}, "mean_difference": -0.257, "mean_absolute_difference_as_percent_of_the_mean_size": 23.0, "mean_absolute_difference_in_changes_between_members_as_percent_of_their_mean_size": 114.9}}}]}